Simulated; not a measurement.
{"title": "Ordered monolayers of R–OH (R = octadecyl) on bare Pt(111)", "method": "Plane-wave PAW DFT in VASP 6.6.1, at 0 K with no vibrations. rev-vdW-DF2 relaxed the structures, and r²SCAN+rVV10, optB88-vdW and BEEF-vdW are single points on those. The three vdW-DFs use VASP's recommended PAW datasets at 500 eV, and r²SCAN+rVV10 harder ones at 600 eV. The single points have real-space projectors, a dipole correction and on a metal a finer mesh of k-points than the relaxations. Smearing is Gaussian, of 0.15 eV on a metal and otherwise 0.03, and energies are extrapolated to none. At each density, rigid molecules with extended chains were packed from random starts, the learned potential PET-MAD-S with D3 relaxed and varied the best of those, and DFT relaxed the lowest few. The free molecule is the lowest of up to four conformers, with its chain extended.", "known_errors": "This kind of calculation missed our marks against measured monolayers, each of which was compared at its measured density, or else at the one with the lowest energy per molecule. For 33 layers the change of work function was off by 0.5 to 0.6 eV (69 to 87%, by the functional), mostly too negative, which is about as poor as guessing one value. Only 8 of those were measured from a clean face, and there rev-vdW-DF2 was off by 0.4 eV (56%). The tilts of 22 were off by 23° (109%), mostly too large. The thicknesses of 13 were off by 18%, and the densities of 18 by 19%, both mostly too small. The energies are unchecked. A second, harder search of 55 random layers found a packing over 0.1 eV lower for 3 of them, by up to 0.3 eV (16%). It moved their changes of work function, which depend strongly on the packing, by about 0.14 eV (12%) on average, and by up to 1.6 eV. Finer k-points moved 16 layers' energies by at most 0.02 eV (0.3% on average). The layer is a perfect crystal with at most three molecules in its cell, on a flat face. So small a cell can space the heads unevenly, which overstates a layer's crowding. A real layer has disordered chains, domains and pinholes, and may rebuild the face, as thiolates do on Cu, Ag and Au by binding adatoms. The search started from the stated form of the head, with acidic protons free to move, so another form may be lower. No barrier to forming the layer, or to its falling apart, was calculated. The energies leave out the entropy that a gas loses on binding, and any solvent, so they don't by themselves say which density forms. ", "face": {"name": "bare Pt(111)", "made": "The slab was cut from the bulk crystal, with 4 atomic layers. The lowest 2 are held at the bulk's places. It keeps the lattice constants of r²SCAN+rVV10, and was relaxed again in each layer's own cell."}, "molecule": {"formula": "C₁₈H₃₈O", "smiles": "OCCCCCCCCCCCCCCCCCC", "R": "octadecyl"}, "equation": "R–OH → RO* + ½ H₂", "notation": "* marks what is on the face, and a negative energy is downhill from the clean face and the gas. A tilt is from the face's normal, and the thickness runs from the clean face's highest atom to each molecule's highest, both other than H, and is averaged over the cell's molecules. The change of work function is that of the vacuum level over the face, against that under the slab.", "layers": [{"molecules_per_nm²": 5.0, "area_per_molecule_Å²": 20.0, "molecules_in_the_cell": 1, "k_points": "10×10", "energy_of_the_equation_per_molecule_eV": {"rev-vdW-DF2": -1.02, "r²SCAN+rVV10": -1.13, "optB88-vdW": -1.66, "BEEF-vdW": -0.21}, "energy_per_area_in_rev-vdW-DF2_eV_per_nm²": -5.1, "change_of_work_function_eV": {"rev-vdW-DF2": -1.34, "r²SCAN+rVV10": -1.26, "optB88-vdW": -1.26, "BEEF-vdW": -1.12}, "work_function_of_the_clean_slab_eV": {"rev-vdW-DF2": 5.99, "r²SCAN+rVV10": 5.84, "optB88-vdW": 5.99, "BEEF-vdW": 5.92}, "tilt_of_each_tail_degrees": [33], "thickness_Å": 21.0, "gauche_bonds_within_the_cell's_tails": 0, "each_molecule's_bonds_to_the_face_Å": ["O–Pt 2.03"], "packings_relaxed_with_the_potential": 53, "DFT's_other_packings_above_it_eV_per_molecule": [0.0, 0.06]}, {"molecules_per_nm²": 4.28, "area_per_molecule_Å²": 23.4, "molecules_in_the_cell": 2, "k_points": "4×9", "energy_of_the_equation_per_molecule_eV": {"rev-vdW-DF2": -1.06, "r²SCAN+rVV10": -1.14, "optB88-vdW": -1.71, "BEEF-vdW": -0.54}, "energy_per_area_in_rev-vdW-DF2_eV_per_nm²": -4.5, "change_of_work_function_eV": {"rev-vdW-DF2": -1.11, "r²SCAN+rVV10": -0.98, "optB88-vdW": -1.04, "BEEF-vdW": -0.89}, "work_function_of_the_clean_slab_eV": {"rev-vdW-DF2": 5.99, "r²SCAN+rVV10": 5.84, "optB88-vdW": 6.0, "BEEF-vdW": 5.92}, "tilt_of_each_tail_degrees": [40, 42], "thickness_Å": 19.1, "gauche_bonds_within_the_cell's_tails": 0, "each_molecule's_bonds_to_the_face_Å": ["O–Pt 2.00", "O–Pt 1.98"], "packings_relaxed_with_the_potential": 80, "DFT's_other_packings_above_it_eV_per_molecule": [0.05, 0.07]}, {"molecules_per_nm²": 3.75, "area_per_molecule_Å²": 26.7, "molecules_in_the_cell": 1, "k_points": "8×9", "energy_of_the_equation_per_molecule_eV": {"rev-vdW-DF2": -1.16, "r²SCAN+rVV10": -1.24, "optB88-vdW": -1.79, "BEEF-vdW": -0.62}, "energy_per_area_in_rev-vdW-DF2_eV_per_nm²": -4.4, "change_of_work_function_eV": {"rev-vdW-DF2": -1.12, "r²SCAN+rVV10": -1.03, "optB88-vdW": -1.06, "BEEF-vdW": -0.92}, "work_function_of_the_clean_slab_eV": {"rev-vdW-DF2": 5.99, "r²SCAN+rVV10": 5.84, "optB88-vdW": 6.0, "BEEF-vdW": 5.92}, "tilt_of_each_tail_degrees": [48], "thickness_Å": 16.9, "gauche_bonds_within_the_cell's_tails": 0, "each_molecule's_bonds_to_the_face_Å": ["O–Pt 2.00"], "packings_relaxed_with_the_potential": 62, "DFT's_other_packings_above_it_eV_per_molecule": [0.01, 0.07]}], "between_the_densities": {"molecules_per_nm²_with_the_lowest_energy_per_molecule": {"rev-vdW-DF2": 3.75, "r²SCAN+rVV10": 3.75, "optB88-vdW": 3.75, "BEEF-vdW": 3.75}, "one_density_is_within_0.05_eV_of_the_lowest_in_every_method": true, "energy_of_each_added_molecule_eV": {"from 3.75 to 4.28 per nm²": {"rev-vdW-DF2": -0.4, "r²SCAN+rVV10": -0.4, "optB88-vdW": -1.1, "BEEF-vdW": 0.0}, "from 4.28 to 5.00 per nm²": {"rev-vdW-DF2": -0.8, "r²SCAN+rVV10": -1.1, "optB88-vdW": -1.4, "BEEF-vdW": 1.8}}, "note": "An added molecule's energy is a small difference between two layers, which magnifies their errors several times."}, "structure_of_one_layer": {"molecules_per_nm²": 5.0, "cell_Å": [[-4.163, 2.404, 0.0], [0.0, -4.807, 0.0], [0.0, 0.0, 48.0]], "atoms_Å": ["Pt -1.39 -0.80 1.00 held", "Pt 0.00 -1.60 3.27 held", "Pt -2.74 -0.02 5.54", "Pt -1.30 -0.89 7.85", "Pt -2.78 1.60 1.00 held", "Pt -1.39 0.80 3.27 held", "Pt -4.13 2.36 5.55", "Pt -2.67 -3.29 7.91", "Pt 0.00 -3.21 1.00 held", "Pt -2.78 -1.60 3.27 held", "Pt -1.37 -2.44 5.56", "Pt -4.07 -0.88 7.80", "O -2.73 -3.50 9.93", "C -1.75 -4.33 10.47", "C -2.18 -4.81 11.85", "C -1.17 -5.76 12.50", "C -1.62 -6.21 13.89", "C -0.64 -7.15 14.59", "C -1.12 -7.58 15.97", "C -0.16 -8.51 16.70", "C -0.65 -8.93 18.08", "C 0.31 -9.86 18.82", "C -0.18 -10.26 20.21", "C 0.78 -11.18 20.95", "C 0.28 -11.58 22.34", "C 1.24 -12.49 23.10", "C 0.75 -12.88 24.49", "C 1.71 -13.78 25.25", "C 1.23 -14.15 26.65", "C 2.21 -15.04 27.41", "C 1.75 -15.38 28.83", "H -0.74 -3.85 10.48", "H -1.60 -5.28 9.82", "H -2.34 -3.93 12.49", "H -3.16 -5.32 11.75", "H -0.18 -5.25 12.56", "H -1.02 -6.63 11.84", "H -1.79 -5.32 14.52", "H -2.61 -6.70 13.80", "H 0.34 -6.65 14.68", "H -0.47 -8.04 13.96", "H -1.30 -6.68 16.60", "H -2.11 -8.07 15.88", "H 0.01 -9.41 16.08", "H 0.83 -8.02 16.79", "H -1.64 -9.43 17.99", "H -0.83 -8.03 18.69", "H 1.30 -9.36 18.91", "H 0.49 -10.77 18.21", "H -0.36 -9.35 20.81", "H -1.17 -10.76 20.11", "H 1.76 -10.69 21.04", "H 0.95 -12.10 20.35", "H 0.10 -10.66 22.94", "H -0.70 -12.08 22.25", "H 1.42 -13.41 22.50", "H 2.23 -12.00 23.18", "H -0.24 -13.38 24.41", "H 0.56 -11.96 25.08", "H 1.89 -14.70 24.66", "H 2.69 -13.28 25.33", "H 1.04 -13.23 27.24", "H 0.25 -14.67 26.58", "H 2.39 -15.97 26.84", "H 3.19 -14.53 27.46", "H 1.60 -14.47 29.43", "H 2.48 -16.02 29.35", "H 0.79 -15.92 28.81"]}, "run_times": ["rev-vdW-DF2 relaxation of a molecule in VASP, with the learned potential PET-MAD-S choosing the steps, 2 runs (57 atoms): 377 to 434 s each on 32 vCPUs (AMD EPYC).", "single points of a molecule in VASP, in rev-vdW-DF2, optB88-vdW, BEEF-vdW (57 atoms): 462 s on 32 vCPUs (AMD EPYC).", "single points of a molecule in VASP, in r²SCAN+rVV10 (57 atoms): 810 s on 32 vCPUs (AMD EPYC).", "rev-vdW-DF2 relaxation of a molecule in VASP, with the learned potential PET-MAD-S choosing the steps (2 atoms): 160 s on 8 vCPUs (AMD EPYC).", "single points of a molecule in VASP, in rev-vdW-DF2, optB88-vdW, BEEF-vdW (2 atoms): 206 s on 8 vCPUs (AMD EPYC).", "single points of a molecule in VASP, in r²SCAN+rVV10 (2 atoms): 183 s on 8 vCPUs (AMD EPYC).", "search over packings with the learned potential PET-MAD-S and D3, 2 runs (68 to 72 atoms): 166 to 204 s each on 16 vCPUs (Intel Xeon).", "rev-vdW-DF2 relaxation in VASP, with the learned potential PET-MAD-S choosing the steps, 9 runs (68 to 140 atoms): 643 to 9,214 s each on 32 vCPUs (AMD EPYC, Intel Xeon).", "rev-vdW-DF2 relaxation in VASP, with the learned potential PET-MAD-S choosing the steps, 7 runs (12 to 28 atoms): 545 to 1,550 s each on 16 vCPUs (AMD EPYC, Intel Xeon).", "single points in VASP, in rev-vdW-DF2, optB88-vdW, BEEF-vdW, 4 runs (68 to 140 atoms): 2,113 to 3,772 s each on 32 vCPUs (AMD EPYC, Intel Xeon).", "single points in VASP, in r²SCAN+rVV10, 6 runs (12 to 140 atoms): 1,669 to 20,043 s each on 32 vCPUs (AMD EPYC, Intel Xeon).", "single points in VASP, in rev-vdW-DF2, with spin, 3 runs (68 to 140 atoms): 591 to 2,811 s each on 32 vCPUs (AMD EPYC).", "single points in VASP, in rev-vdW-DF2, optB88-vdW, BEEF-vdW, 4 runs (12 to 28 atoms): 1,463 to 2,479 s each on 16 vCPUs (AMD EPYC).", "search over packings with the learned potential PET-MAD-S and D3 (140 atoms): 668 s on 32 vCPUs (AMD EPYC)."]}